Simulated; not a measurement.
{"series": "Adsorption of MoF6 on hydroxylated amorphous oxides", "what_changes": "the oxide", "about": "These values are gathered from the members' own records, and the series may have further members that aren't given here. A pair of members is compared in the methods that have both. The methods disagree on it if two put it in opposite orders, each by more than any stated margin, and it's otherwise too close to tell if one is within that margin. Signs are counted likewise. A percentage is null where the mean size is within the margin. Agreement between methods doesn't show that they're right.", "quantities": [{"quantity": "adsorption energy, in eV", "methods_and_checks": ["Plane-wave PAW DFT, with one adsorbate in a periodic slab's cell. A learned potential proposed the poses, r²SCAN+rVV10 relaxed the best, and the other functionals took its lowest structure, which they relaxed again on metals and left as it was elsewhere, so another form may be lower in them. Each value is for the lowest structure found in which the adsorbate stays whole, counted from the clean slab and the free adsorbate, and is negative for binding. A member that reacted in every start, or in effect in its lowest structure, is missing. Reactions weren't searched for and no barrier was calculated, so a member with no remark on a lower product may be only metastable too. Members can also differ in their cell, as each one's coverage shows, and unlike surfaces in their slab's thickness and in how fully they're ended."], "members": [{"member": "amorphous Al₂O₃ with 7.2 OH per nm²", "note": "0.9 per nm²; Mo bonded to the surface's O at 1.75 Å, hydrogen-bonded, with 2 Al–O and 3 O–H bonds of the slab opened, reaching below the outermost atoms; counted from another form of the clean slab, 0.15 eV below its first in r²SCAN+rVV10; counted from a metastable form of the clean slab; its class is unchecked against measurements; its own record has a doubt. ", "r²SCAN+rVV10": -1.96, "rev-vdW-DF2": -1.37, "RPBE-D3": -0.96, "HSE06-D3": -1.92, "ωB97M-V": -1.99}, {"member": "amorphous InGaZnO₄ with 6.9 OH per nm²", "note": "0.9 per nm²; Mo bonded to the surface's O at 1.75 Å, hydrogen-bonded, with 1 In–O, 1 Zn–O and 1 O–H bonds of the slab opened; counted from a metastable form of the clean slab; the search also met a lower product of a reaction, at -2.56 eV in r²SCAN+rVV10; its class is unchecked against measurements", "r²SCAN+rVV10": -2.34, "rev-vdW-DF2": -1.78, "RPBE-D3": -1.56, "HSE06-D3": -2.18, "ωB97M-V": -2.29}, {"member": "amorphous HfO₂ with 6.7 OH per nm²", "note": "0.8 per nm²; Mo bonded to the surface's O at 1.74 Å, hydrogen-bonded, with 2 Hf–O and 1 O–H bonds of the slab opened, reaching below the outermost atoms; its class is unchecked against measurements", "r²SCAN+rVV10": -2.64, "rev-vdW-DF2": -2.11, "RPBE-D3": -1.8, "HSE06-D3": -2.51, "ωB97M-V": -2.67}], "agreement": {"margin": 0.05, "all methods": {"on_each_member's_sign": {"agree": 3, "disagree": 0}, "on_each_pair's_order": {"agree": 3, "disagree": 0}}, "rev-vdW-DF2 against r²SCAN+rVV10": {"on_each_member's_sign": {"agree": 3, "disagree": 0}, "on_each_pair's_order": {"agree": 3, "disagree": 0}, "mean_difference": 0.56, "mean_absolute_difference_as_percent_of_the_mean_size": 24.2, "mean_absolute_difference_in_changes_between_members_as_percent_of_their_mean_size": 8.8}, "RPBE-D3 against r²SCAN+rVV10": {"on_each_member's_sign": {"agree": 3, "disagree": 0}, "on_each_pair's_order": {"agree": 3, "disagree": 0}, "mean_difference": 0.873, "mean_absolute_difference_as_percent_of_the_mean_size": 37.8, "mean_absolute_difference_in_changes_between_members_as_percent_of_their_mean_size": 32.4}, "HSE06-D3 against r²SCAN+rVV10": {"on_each_member's_sign": {"agree": 3, "disagree": 0}, "on_each_pair's_order": {"agree": 3, "disagree": 0}, "mean_difference": 0.11, "mean_absolute_difference_as_percent_of_the_mean_size": 4.8, "mean_absolute_difference_in_changes_between_members_as_percent_of_their_mean_size": 17.6}, "ωB97M-V against r²SCAN+rVV10": {"on_each_member's_sign": {"agree": 3, "disagree": 0}, "on_each_pair's_order": {"agree": 3, "disagree": 0}, "mean_difference": -0.00333, "mean_absolute_difference_as_percent_of_the_mean_size": 1.6, "mean_absolute_difference_in_changes_between_members_as_percent_of_their_mean_size": 11.8}}}]}